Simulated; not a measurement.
{"series": "Adsorption of the hydrides of Ge, As, Se and Br on bare α-quartz SiO₂(0001), closed by siloxane bridges", "what_changes": "the element", "about": "These values are gathered from the members' own records, and the series may have further members that aren't given here. A pair of members is compared in the methods that have both. The methods disagree on it if two put it in opposite orders, each by more than any stated margin, and it's otherwise too close to tell if one is within that margin. Signs are counted likewise. A percentage is null where the mean size is within the margin. Agreement between methods doesn't show that they're right.", "quantities": [{"quantity": "adsorption energy, in eV", "methods_and_checks": ["Plane-wave PAW DFT, with one adsorbate in a periodic slab's cell. A learned potential proposed the poses, r²SCAN+rVV10 relaxed the best, and the other functionals took its lowest structure, which they relaxed again on metals and left as it was elsewhere, so another form may be lower in them. Each value is for the lowest structure found in which the adsorbate stays whole, counted from the clean slab and the free adsorbate, and is negative for binding. A member that reacted in every start, or in effect in its lowest structure, is missing. Reactions weren't searched for and no barrier was calculated, so a member with no remark on a lower product may be only metastable too. Members can also differ in their cell, as each one's coverage shows, and unlike surfaces in their slab's thickness and in how fully they're ended."], "members": [{"member": "GeH4", "note": "0.7 per nm²; no bond to the surface; its class is unchecked against measurements", "r²SCAN+rVV10": -0.17, "rev-vdW-DF2": -0.17, "RPBE-D3": -0.2, "HSE06-D3": -0.25, "ωB97M-V": -0.2}, {"member": "AsH3", "note": "0.7 per nm²; no bond to the surface; its class is unchecked against measurements", "r²SCAN+rVV10": -0.17, "rev-vdW-DF2": -0.17, "RPBE-D3": -0.22, "HSE06-D3": -0.26, "ωB97M-V": -0.19}, {"member": "HBr", "note": "0.7 per nm²; no bond to the surface; its class is unchecked against measurements", "r²SCAN+rVV10": -0.21, "rev-vdW-DF2": -0.19, "RPBE-D3": -0.24, "HSE06-D3": -0.26, "ωB97M-V": -0.21}], "agreement": {"margin": 0.05, "all methods": {"on_each_member's_sign": {"agree": 3, "disagree": 0}, "on_each_pair's_order": {"agree": 0, "disagree": 0, "too_close_to_tell": 3}}, "rev-vdW-DF2 against r²SCAN+rVV10": {"on_each_member's_sign": {"agree": 3, "disagree": 0}, "on_each_pair's_order": {"agree": 0, "disagree": 0, "too_close_to_tell": 3}, "mean_difference": 0.00667, "mean_absolute_difference_as_percent_of_the_mean_size": 3.6, "mean_absolute_difference_in_changes_between_members_as_percent_of_their_mean_size": null}, "RPBE-D3 against r²SCAN+rVV10": {"on_each_member's_sign": {"agree": 3, "disagree": 0}, "on_each_pair's_order": {"agree": 0, "disagree": 0, "too_close_to_tell": 3}, "mean_difference": -0.0367, "mean_absolute_difference_as_percent_of_the_mean_size": 20.0, "mean_absolute_difference_in_changes_between_members_as_percent_of_their_mean_size": null}, "HSE06-D3 against r²SCAN+rVV10": {"on_each_member's_sign": {"agree": 3, "disagree": 0}, "on_each_pair's_order": {"agree": 0, "disagree": 0, "too_close_to_tell": 3}, "mean_difference": -0.0733, "mean_absolute_difference_as_percent_of_the_mean_size": 40.0, "mean_absolute_difference_in_changes_between_members_as_percent_of_their_mean_size": null}, "ωB97M-V against r²SCAN+rVV10": {"on_each_member's_sign": {"agree": 3, "disagree": 0}, "on_each_pair's_order": {"agree": 0, "disagree": 0, "too_close_to_tell": 3}, "mean_difference": -0.0167, "mean_absolute_difference_as_percent_of_the_mean_size": 9.1, "mean_absolute_difference_in_changes_between_members_as_percent_of_their_mean_size": null}}}]}